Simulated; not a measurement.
{"property": "segregation of a dopant, solute or vacancy to a planar fault", "host": "AlN", "host_structure": "zinc-blende", "fault": "intrinsic stacking fault on (1 1 1)", "guest": "Zn on a site of Al, at a charge of −1", "series": ["Guests on sites of Al at the intrinsic stacking fault on (1 1 1) in zinc-blende AlN"], "definition": "A segregation energy is that of the cell with the guest at a site, less that with it at the reference, 12.9 Å from the fault's middle. A negative one means that the fault binds the guest. The cell has a uniform background of opposite charge, and no free carriers. The record is for this charge alone, which needn't be the stable one. The fault is polar: in r²SCAN an electron's potential energy steps by +0.516 eV across it, as the height rises towards the cation face. So a negative guest lies 0.516 eV higher anywhere above the fault, until free carriers screen the step. Its energies are shifted to count from the crystal on the other side, with the repeated cell's own field taken out. Every method takes r²SCAN's step, so they agree more than they otherwise would. ", "method": "r²SCAN in VASP 6.6.1, with plane waves and PAW, in a fixed periodic cell of 264 sites, in which the faults lie 28 Å apart and the guest 10.7 Å from its images. The learned potential PET-MAD, which knows no charge, relaxed 24 starts, with the guest or its neighbours pushed off each site. r²SCAN relaxed every atom, from each ideal site, shaken and without symmetry. It took the PAW files N, Al and Zn, and our own optimiser moved the atoms. Any Bader charges are critic2's, on VASP's grid, and any moments are within the PAW spheres. The plane waves had a cutoff of 500 eV, with Gaussian smearing of 0.01 eV, and energies are taken to zero width. The k-mesh was 2×2×1, shifted off Γ. Each final structure was run with and without spin, unless it had closed shells and a gap of over 0.4 eV, and the lower state kept. HSE06 and PBEsol repeated the main sites as single points on r²SCAN's structures, at 500 and 500 eV. The structures were scaled by 1.002 for PBEsol, which brings the pure host to that functional's own volume. HSE06 began from r²SCAN's spin, at the one k-point (¼, ¼, ¼) and with a coarser grid for the orbitals, and its energies add r²SCAN's change from those to its own mesh and grid. There is no spin–orbit coupling, and no vibration or temperature. Neighbours are listed out to 2.31 Å, or to 1.22 times the nearest one's distance if that is more. The clean fault's and the perfect crystal's values are from smaller cells, with their own meshes and cutoffs. VASP's warning BRMIX is harmless where it comes from starting a charged cell with neutral atoms' densities.", "known_errors": "No segregation energy has been checked against a measurement. Wider or longer cells moved ten guests' energies by 0.003 eV (3%) on average, and at most by 0.019. A search with about three times the starts, and harder shakes, changed one of 32 cases drawn at random by over 0.01 eV: an interstitial H, by 0.08. None of those guests had a lone pair. Any checks and tests that are quoted were made in another program, our DFT code, on like cells. On 33 cases in semiconductors, the two programs' segregation energies differed on average by 0.005 eV (2%) in r²SCAN and 0.004 (2%) in HSE06, and at most by 0.04 of 1.5 eV.", "segregation_energy_on_the_site_nearest_the_fault's_middle_eV": {"r2SCAN": 0.381, "HSE06": 0.371, "PBEsol": 0.379}, "agreement": "The methods agree on the sign. They span 0.01, or 3% of their mean size.", "lowest_site_near_the_fault": {"height_ang": -4.71, "segregation_energy_eV": {"r2SCAN": -0.014, "HSE06": -0.013, "PBEsol": -0.003}}, "sites": [{"height_ang": 0.31, "segregation_energy_eV": {"r2SCAN": 0.381, "HSE06": 0.371, "PBEsol": 0.379}, "r2SCAN": {"without_the_guest": {"stacking": "hexagonal", "neighbours_ang": "4 N at 1.887"}, "neighbours_ang": "1 N at 2.004, 3 N at 2.016", "move_off_the_site_ang": 0.03, "bader_charge_e": 1.1, "gap_on_a_mesh_that_misses_the_band_edges_eV": 3.34}}, {"height_ang": -2.19, "segregation_energy_eV": {"r2SCAN": 0.087, "HSE06": 0.087, "PBEsol": 0.094}, "r2SCAN": {"without_the_guest": {"stacking": "hexagonal", "neighbours_ang": "1 N at 1.884, 3 N at 1.890"}, "neighbours_ang": "3 N at 2.013, 1 N at 2.024", "move_off_the_site_ang": 0.0, "bader_charge_e": 1.1, "gap_on_a_mesh_that_misses_the_band_edges_eV": 3.54}}, {"height_ang": 2.81, "segregation_energy_eV": {"r2SCAN": 0.538}, "r2SCAN": {"without_the_guest": {"stacking": "cubic", "neighbours_ang": "3 N at 1.887, 1 N at 1.895"}, "neighbours_ang": "1 N at 2.012, 3 N at 2.018", "move_off_the_site_ang": 0.04, "bader_charge_e": 1.1, "gap_on_a_mesh_that_misses_the_band_edges_eV": 3.19}}, {"height_ang": -4.71, "segregation_energy_eV": {"r2SCAN": -0.014, "HSE06": -0.013, "PBEsol": -0.003}, "r2SCAN": {"without_the_guest": {"stacking": "cubic", "neighbours_ang": "4 N at 1.891"}, "neighbours_ang": "3 N at 2.015, 1 N at 2.034", "move_off_the_site_ang": 0.01, "bader_charge_e": 1.1, "gap_on_a_mesh_that_misses_the_band_edges_eV": 3.59}}, {"height_ang": -12.28, "segregation_energy_eV": {"r2SCAN": 0.0}, "r2SCAN": {"without_the_guest": {"stacking": "cubic", "neighbours_ang": "4 N at 1.891"}, "neighbours_ang": "3 N at 2.015, 1 N at 2.027", "move_off_the_site_ang": 0.0, "bader_charge_e": 1.1, "gap_on_a_mesh_that_misses_the_band_edges_eV": 3.59}}, {"height_ang": 12.9, "role": "the reference", "stands_at_eV": 0.516, "r2SCAN": {"without_the_guest": {"stacking": "cubic", "neighbours_ang": "4 N at 1.891"}, "neighbours_ang": "3 N at 2.016, 1 N at 2.027", "move_off_the_site_ang": 0.01, "bader_charge_e": 1.1, "gap_on_a_mesh_that_misses_the_band_edges_eV": 3.45}}], "clean_fault_r2SCAN": {"energy_mJ_per_m2": -166, "expansion_along_the_normal_ang": -0.045, "volume_for_each_site_ang3": 10.4}, "perfect_crystal_r2SCAN": {"space_group": "F-43m (216)", "unstrained_cell_to_which_the_indices_refer": {"a_ang": 4.368, "b_ang": 4.368, "c_ang": 4.368, "alpha": 90.0, "beta": 90.0, "gamma": 90.0}, "bulk_modulus_at_fixed_shape_and_sites_GPa": 212, "unstrained_gap_on_its_own_denser_mesh_eV": 3.94}, "structures_r2SCAN": {"about": "The atoms are those nearest the guest, in Å from it, with z along the fault's normal.", "cell_ang": [[9.265, -5.349, 0.0], [0.0, 10.698, 0.0], [0.0, 0.0, 27.693]], "at_a_height_of_0.31_ang": ["Zn 0.000 0.000 0.000", "N 0.000 0.000 2.004", "N -1.644 -0.949 -0.679", "N 0.000 1.898 -0.679", "N 1.644 -0.949 -0.679", "Al -1.539 -0.888 2.487", "Al 0.000 1.778 2.487", "Al 1.539 -0.889 2.487", "Al -1.548 -0.893 -2.514", "Al 0.000 1.788 -2.513", "Al 1.548 -0.893 -2.514", "Al 3.085 -0.009 -0.025", "Al -1.551 -2.667 -0.025", "Al 1.551 -2.667 -0.025", "Al -3.085 -0.009 -0.025", "Al -1.535 2.676 -0.025", "Al 1.535 2.677 -0.025", "N 0.000 0.000 -3.159"], "at_the_reference": ["Zn 0.000 0.000 0.000", "N 0.000 -1.899 -0.673", "N 1.646 0.950 -0.673", "N -1.646 0.950 -0.673", "N 0.000 0.000 2.027", "Al -1.538 -0.888 2.521", "Al 0.000 1.776 2.520", "Al 1.538 -0.888 2.521", "Al 1.550 2.669 -0.010", "Al 3.087 0.008 -0.011", "Al -1.536 -2.677 -0.011", "Al 1.537 -2.677 -0.011", "Al -3.087 0.008 -0.010", "Al -1.550 2.669 -0.011", "Al 1.551 0.896 -2.516", "Al 0.000 -1.790 -2.516", "Al -1.551 0.896 -2.516"]}, "run_times": ["r²SCAN relaxation of the perfect crystal, in VASP (2 atoms): 113 s on 16 vCPUs (Intel Xeon).", "r²SCAN relaxation of a fault, with single points of it and of the perfect crystal, in VASP, 2 runs (22 to 40 atoms): 637 to 1,898 s each on 32 vCPUs (AMD EPYC, Intel Xeon).", "a search of a guest's sites and forms on the learned potential PET-MAD (264 atoms): 133 s on 16 vCPUs (Intel Xeon).", "r²SCAN runs of the wide cell without a guest, in VASP, 2 runs (264 atoms): 1,781 to 8,122 s each on 32 vCPUs (AMD EPYC).", "r²SCAN relaxation and single point of a guest at one site, in VASP, 6 runs (264 atoms): 6,243 to 12,139 s each on 32 vCPUs (AMD EPYC, Intel Xeon).", "HSE06 single points on r²SCAN's structures, in VASP, 4 runs (264 atoms): 4,058 to 4,696 s each on 32 vCPUs (AMD EPYC, Intel Xeon).", "PBEsol search for the perfect crystal's volume, in VASP (2 atoms): 26 s on 16 vCPUs (AMD EPYC).", "PBEsol single points on r²SCAN's structures, in VASP, 4 runs (264 atoms): 443 to 663 s each on 32 vCPUs (AMD EPYC, Intel Xeon)."]}